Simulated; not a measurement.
{"material": "R-3m KLaO₂(0001) on R-3m AgInO₂(11-20)", "family": "junctions of semiconductors and insulators", "design": {"substrate": "AgInO2", "film": "KLaO2", "fit": 1}, "method": "One abrupt interface between two stoichiometric slabs in vacuum, at 0 K, with the film strained to the substrate. Indices are on the axes of each space group's standard setting. Each crystal was relaxed beforehand in r²SCAN+rVV10 in VASP. The learned potential PET-MAD ranked its faces and endings, and with D3 chose the arrangement, and but for magnetic metals and some other magnets set the film's thinning and inner displacements and each slab's far face, which DFT holds as they are. r²SCAN+rVV10 in our DFT code (PAW, 480 eV, dipole correction) relaxed up to 6 Å on each side of the interface, and the same atoms of each slab alone, for up to three pairs of endings. The values are those of the pair with the highest work of separation less the cost of its two cuts, which is the potential's less what the bare slabs gain in DFT. Band edges are those of the unstrained bulk crystals in HSE06, plus any spin–orbit shift from r²SCAN in VASP, lined up by the atoms' potentials in each slab's middle, and followed to the interface along any field there.", "check_against_measurements": {"summary": "The valence offsets were compared with published measurements on 103 pairs, whatever face was measured, and the conduction offsets on 40, many of them derived from measured gaps. They were 0.91 and 0.93 eV off (root mean square). Half of the valence offsets were within 0.38 eV, but 19 missed by over 1 eV, and the worst by 3.9 eV. Sorted afterwards, those with a face that is said to be made neutral by a partly filled plane, or with a warning of a field, did no better than predicting no change, and those with a gap of over 6 eV were about 1.2 eV off. The work and the dipole are unchecked. About a fifth of the library was added after this comparison: most of its magnets, ordered alloys and semimetals, every crystal of over 24 atoms, and those with Pr, Nd or a noble gas.", "properties": {"valence offset": {"bar": "missed, with a mean error in a change of 0.92 eV, against a bar of 0.35 and 1.76 for predicting no change", "least_change_taken_as_resolved": "0.95 eV"}, "conduction offset": {"bar": "missed, with a mean error in a change of 0.70 eV, against a bar of 0.35 and 1.42 for predicting no change", "least_change_taken_as_resolved": "0.95 eV"}}}, "known_limit": "Our DFT code often warns that a k-mesh, which is shifted off Γ, lacks the crystal's symmetry. For 107 bulk crystals with that warning, the HSE06 gaps were within 0.1 eV of VASP's. Its effect on the slabs is untested.", "warnings": ["Nothing tests how far the two crystals would react in time, or whether this interface could be grown. Other faces, endings or oxygen contents can give very different values."], "caution": "Some of these results are doubtful; see the notes after them.", "substrate": {"formula": "AgInO2", "space_group": "R-3m", "lattice_lengths_A": [3.275, 3.275, 18.912], "face": "(11-20)", "cells_in_the_ending": 1, "outer_planes_before_relaxing": "AgInO₂, AgInO₂ at 1.6 Å", "on_the_relaxed_bare_face": "each element's outermost atom lies at a depth of 0.0 Å for O, 0.1 Å for In and 0.2 Å for Ag", "hse06_gap_eV": 1.62, "r2scan_rvv10_gap_without_spin_orbit_coupling_eV": 0.7, "spin_orbit_coupling_included": true, "bare_ionisation_energy_eV": 5.87, "bare_electron_affinity_eV": 4.25}, "film": {"formula": "KLaO2", "space_group": "R-3m", "lattice_lengths_A": [3.703, 3.703, 18.497], "face": "(0001)", "cells_in_the_ending": 2, "outer_planes_before_relaxing": "K, O₂ at 1.9 Å", "on_the_relaxed_bare_face": "each element's outermost atom lies at a depth of 0.0 Å for K, 1.5 Å for O and 2.7 Å for La", "note": "The lattice lengths are the unstrained crystal's, and the bare levels the strained film's.", "hse06_gap_eV": 5.13, "r2scan_rvv10_gap_without_spin_orbit_coupling_eV": 4.18, "spin_orbit_coupling_included": true, "bare_ionisation_energy_eV": 2.54, "bare_electron_affinity_eV": -2.59}, "fit": "6 cells of KLaO₂(0001) on 2 of AgInO₂(11-20), with [1-210] along [2-201], in 71.5 Å² and 184 atoms; the film is strained by +2.1% and −1.7% in the plane and +0.0% along its normal", "values": {"valence_offset_eV": 0.87, "conduction_offset_eV": 4.38, "work_of_separation_J_per_m2": 0.35, "shortest_distance_across_A": 2.66, "interface_dipole_eV": -2.46, "alignment": "staggered (type II), with the lower conduction edge in AgInO₂ and the higher valence edge in KLaO₂"}, "standard_errors": {"valence_offset_eV": 0.2, "conduction_offset_eV": 0.2, "interface_dipole_eV": 0.2}, "definitions": {"valence_offset_eV": "The film's valence edge less the substrate's.", "conduction_offset_eV": "The film's conduction edge less the substrate's.", "work_of_separation_J_per_m2": "The energy to part the interface into two relaxed slabs, with the film still strained.", "shortest_distance_across_A": "The shortest distance between an atom of the substrate and one of the film.", "interface_dipole_eV": "How far joining raises the film's levels against the substrate's, from where a common vacuum level puts them.", "standard_errors": "Rough allowances for tied endings, a field in a slab, charge in r²SCAN's bands or a semimetal's gap on the k-mesh. They aren't statistical, and leave out the method's own error."}, "search": ["the learned potential PET-MAD, with D3's dispersion, relaxed 32 placings, and has a work of separation of 0.64 J/m² for this one", "AgInO₂ ends, before relaxing and in one cell of its face, in AgInO₂, AgInO₂ at 1.6 Å", "KLaO₂(0001) is made neutral by a partly filled outer plane, and ends, before relaxing and in 2 cells of its face, in K, O₂ at 1.9 Å"], "other_endings": [], "bonding": "shortest distance across 2.66 Å (K–O, the film's atom first); contacts within 1.17 times their covalent radii and 0.7 Å of both atoms' shortest: K–O 4.2 per nm² at 2.66–3.10 Å, K–Ag 4.2 per nm² at 3.10–3.37 Å, K–In 1.4 per nm² at 3.44 Å", "structure": {"cell_A": [[-3.782, 6.304, 0.0], [-7.564, -6.304, 0.0], [0.0, 0.0, 56.0]], "symbols": "Ag In O O Ag In O O Ag In O O Ag In O O Ag In O O Ag In O O Ag In O O Ag In O O Ag In O O Ag In O O Ag In O O Ag In O O Ag In O O Ag In O O Ag In O O Ag In O O Ag In O O Ag In O O Ag In O O Ag In O O Ag In O O Ag In O O Ag In O O Ag In O O Ag In O O Ag In O O Ag In O O Ag In O O K O O La La O O K K O O La La O O K K O O La La O O K K O O La La O O K K O O La La O O K K O O La La O O K K O O La La O O K K O O La La O O K K O O La La O O K", "substrate_atoms": 112, "positions_from_the_learned_potential_A": [[-8.51, -0.01, 7.41], [-6.62, -3.17, 7.35], [-8.33, -2.1, 7.21], [-3.02, 2.08, 7.22], [-5.67, -0.01, 9.01], [-1.89, 3.15, 8.75], [-3.73, 4.24, 8.89], [-7.61, -4.26, 8.9], [-8.51, -0.0, 10.49], [-6.62, -3.16, 10.5], [-8.51, -2.09, 10.47], [-2.84, 2.08, 10.47], [-5.67, -0.0, 12.11], [-1.89, 3.15, 12.11], [-3.78, 4.23, 12.11], [-7.56, -4.23, 12.11], [-8.51, -0.0, 13.75], [-6.62, -3.15, 13.75], [-8.51, -2.07, 13.75], [-2.84, 2.07, 13.75], [-5.67, -0.0, 15.38], [-1.89, 3.15, 15.38], [-3.78, 4.23, 15.38], [-7.56, -4.23, 15.38], [-8.51, 0.0, 17.02], [-6.62, -3.15, 17.02], [-8.51, -2.07, 17.02], [-2.84, 2.07, 17.02], [-5.67, -0.0, 18.66], [-1.89, 3.15, 18.66], [-3.78, 4.23, 18.66], [-7.56, -4.23, 18.66], [-8.51, -0.0, 20.3], [-6.62, -3.15, 20.3], [-8.51, -2.07, 20.3], [-2.84, 2.07, 20.3], [-5.67, -0.0, 21.94], [-1.89, 3.15, 21.94], [-3.78, 4.23, 21.94], [-7.56, -4.23, 21.94], [-8.51, 0.0, 23.57], [-6.62, -3.15, 23.57], [-8.51, -2.07, 23.57], [-2.84, 2.07, 23.57], [-5.68, -0.01, 25.12], [-9.45, -3.16, 25.17], [-3.78, 4.21, 25.23], [-7.56, -4.22, 25.23], [-8.53, -0.04, 26.68], [-6.61, -3.16, 26.95], [-8.48, -2.09, 26.84], [-2.88, 2.01, 26.77], [-5.6, -0.07, 28.02], [-1.94, 3.07, 28.34], [-3.61, 4.23, 28.44], [-7.72, -4.19, 28.55], [-2.83, -0.01, 7.41], [-4.73, 3.14, 7.35], [-2.65, -2.1, 7.21], [-8.69, 2.08, 7.22], [-3.78, 6.3, 9.01], [-7.56, 3.15, 8.75], [-5.63, -2.06, 8.89], [-5.72, 2.05, 8.9], [-2.83, -0.0, 10.49], [-4.73, 3.15, 10.5], [-2.83, -2.09, 10.47], [-8.51, 2.08, 10.47], [-0.0, -0.0, 12.11], [-3.78, -3.15, 12.11], [-5.67, -2.07, 12.11], [-5.67, 2.07, 12.11], [-2.84, -0.0, 13.75], [-4.73, 3.15, 13.75], [-2.84, -2.07, 13.75], [-8.51, 2.07, 13.75], [-0.0, -0.0, 15.38], [-3.78, -3.15, 15.38], [-5.67, -2.07, 15.38], [-5.67, 2.07, 15.38], [-2.84, -0.0, 17.02], [-4.73, 3.15, 17.02], [-2.84, -2.07, 17.02], [-8.51, 2.07, 17.02], [-0.0, -0.0, 18.66], [-3.78, -3.15, 18.66], [-5.67, -2.07, 18.66], [-5.67, 2.07, 18.66], [-2.84, -0.0, 20.3], [-4.73, 3.15, 20.3], [-2.84, -2.07, 20.3], [-8.51, 2.07, 20.3], [-0.0, -0.0, 21.94], [-3.78, -3.15, 21.94], [-5.67, -2.07, 21.94], [-5.67, 2.07, 21.94], [-2.84, -0.0, 23.57], [-4.73, 3.15, 23.57], [-2.84, -2.07, 23.57], [-8.51, 2.07, 23.57], [-11.34, -0.0, 25.07], [-7.57, 3.15, 25.17], [-5.68, -2.1, 25.26], [-5.68, 2.08, 25.22], [-2.84, -0.05, 26.69], [-4.73, 3.14, 26.9], [-2.82, -2.1, 26.85], [-8.57, 2.02, 26.78], [-7.55, -6.26, 27.9], [-7.54, 2.99, 28.35], [-5.42, -2.15, 28.61], [-5.79, 2.0, 28.44], [-3.77, 5.5, 48.79], [-7.56, -5.24, 47.03], [-5.67, 4.41, 47.23], [-3.78, 3.24, 46.08], [-1.89, 0.1, 45.85], [-3.78, 5.3, 44.72], [-1.88, 2.27, 44.8], [-5.66, 4.3, 42.89], [-7.56, -5.16, 42.89], [-1.88, 0.09, 41.0], [-3.77, 3.24, 41.0], [-1.88, 2.2, 39.81], [-3.77, 5.35, 39.81], [-5.66, 4.31, 38.61], [-7.55, -5.15, 38.61], [-3.77, 3.25, 36.73], [-1.88, 0.1, 36.73], [-3.78, 5.4, 34.97], [-5.68, 2.16, 34.87], [-7.55, -5.14, 33.61], [-5.67, 4.3, 33.75], [-3.76, 3.34, 32.67], [-1.9, 0.05, 32.51], [-3.78, 5.26, 30.86], [-3.77, -0.8, 48.79], [-3.78, 1.06, 47.03], [-5.67, -1.9, 47.23], [-3.78, -3.06, 46.08], [-5.67, 0.1, 45.85], [-3.78, -1.0, 44.72], [-5.67, 2.27, 44.8], [-5.66, -2.0, 42.89], [-3.77, 1.15, 42.89], [-5.66, 0.09, 41.0], [-3.77, -3.06, 41.0], [-5.66, 2.2, 39.81], [-3.77, -0.95, 39.81], [-5.66, -1.99, 38.61], [-3.77, 1.16, 38.61], [-3.77, -3.05, 36.73], [-5.66, 0.1, 36.73], [-3.77, -0.91, 34.98], [-5.64, -4.15, 34.88], [-3.77, 1.18, 33.63], [-5.65, -2.0, 33.79], [-3.78, -2.92, 32.58], [-5.64, 0.01, 32.48], [-3.78, -0.77, 30.77], [-7.56, -0.8, 48.79], [-7.56, 1.06, 47.03], [-9.45, -1.9, 47.23], [-7.56, -3.06, 46.08], [-9.45, 0.1, 45.85], [-7.56, -1.0, 44.72], [-5.67, -4.04, 44.8], [-9.45, -2.0, 42.89], [-7.56, 1.15, 42.89], [-9.45, 0.09, 41.0], [-7.55, -3.06, 41.0], [-5.66, -4.1, 39.81], [-7.55, -0.95, 39.81], [-9.45, -1.99, 38.61], [-7.55, 1.16, 38.61], [-7.56, -3.05, 36.73], [-9.45, 0.1, 36.73], [-7.54, -0.89, 34.94], [-1.89, 2.16, 34.93], [-7.56, 1.15, 33.48], [-9.43, -1.99, 33.77], [-7.55, -2.99, 32.69], [-9.46, 0.03, 32.51], [-7.21, -1.61, 30.59]], "relaxed_positions_A": [[-8.51, -0.01, 7.41], [-6.62, -3.17, 7.35], [-8.33, -2.1, 7.21], [-3.02, 2.08, 7.22], [-5.67, -0.01, 9.01], [-1.89, 3.15, 8.75], [-3.73, 4.24, 8.89], [-7.61, -4.26, 8.9], [-8.51, -0.0, 10.49], [-6.62, -3.16, 10.5], [-8.51, -2.09, 10.47], [-2.84, 2.08, 10.47], [-5.67, 0.0, 12.11], [-1.89, 3.15, 12.11], [-3.78, 4.23, 12.11], [-7.56, -4.23, 12.11], [-8.51, 0.0, 13.75], [-6.62, -3.15, 13.75], [-8.51, -2.07, 13.75], [-2.84, 2.07, 13.75], [-5.67, 0.0, 15.38], [-1.89, 3.15, 15.38], [-3.78, 4.23, 15.38], [-7.56, -4.23, 15.38], [-8.51, 0.0, 17.02], [-6.62, -3.15, 17.02], [-8.51, -2.07, 17.02], [-2.84, 2.07, 17.02], [-5.67, 0.0, 18.66], [-1.89, 3.15, 18.66], [-3.78, 4.23, 18.66], [-7.56, -4.23, 18.66], [-8.51, 0.0, 20.3], [-6.62, -3.15, 20.3], [-8.51, -2.07, 20.3], [-2.84, 2.07, 20.3], [-5.67, 0.0, 21.94], [-1.89, 3.15, 21.94], [-3.78, 4.23, 21.94], [-7.56, -4.23, 21.94], [-8.51, 0.0, 23.57], [-6.62, -3.15, 23.57], [-8.51, -2.07, 23.57], [-2.84, 2.07, 23.57], [-5.68, -0.01, 25.15], [-9.45, -3.16, 25.18], [-3.78, 4.21, 25.22], [-7.56, -4.23, 25.22], [-8.52, -0.03, 26.69], [-6.61, -3.16, 26.95], [-8.48, -2.08, 26.82], [-2.88, 2.01, 26.77], [-5.6, -0.06, 28.12], [-1.92, 3.07, 28.34], [-3.6, 4.21, 28.43], [-7.72, -4.23, 28.48], [-2.83, -0.01, 7.41], [-4.73, 3.14, 7.35], [-2.65, -2.1, 7.21], [-8.69, 2.08, 7.22], [-3.78, 6.3, 9.01], [-7.56, 3.15, 8.75], [-5.63, -2.06, 8.89], [-5.72, 2.05, 8.9], [-2.83, -0.0, 10.49], [-4.73, 3.15, 10.5], [-2.83, -2.09, 10.47], [-8.51, 2.08, 10.47], [0.0, 0.0, 12.11], [-3.78, -3.15, 12.11], [-5.67, -2.07, 12.11], [-5.67, 2.07, 12.11], [-2.84, 0.0, 13.75], [-4.73, 3.15, 13.75], [-2.84, -2.07, 13.75], [-8.51, 2.07, 13.75], [0.0, 0.0, 15.38], [-3.78, -3.15, 15.38], [-5.67, -2.07, 15.38], [-5.67, 2.07, 15.38], [-2.84, 0.0, 17.02], [-4.73, 3.15, 17.02], [-2.84, -2.07, 17.02], [-8.51, 2.07, 17.02], [0.0, 0.0, 18.66], [-3.78, -3.15, 18.66], [-5.67, -2.07, 18.66], [-5.67, 2.07, 18.66], [-2.84, 0.0, 20.3], [-4.73, 3.15, 20.3], [-2.84, -2.07, 20.3], [-8.51, 2.07, 20.3], [0.0, 0.0, 21.94], [-3.78, -3.15, 21.94], [-5.67, -2.07, 21.94], [-5.67, 2.07, 21.94], [-2.84, 0.0, 23.57], [-4.73, 3.15, 23.57], [-2.84, -2.07, 23.57], [-8.51, 2.07, 23.57], [-11.35, -0.0, 25.11], [-7.57, 3.15, 25.19], [-5.68, -2.09, 25.24], [-5.68, 2.08, 25.2], [-2.85, -0.05, 26.7], [-4.74, 3.13, 26.91], [-2.83, -2.1, 26.86], [-8.56, 2.02, 26.79], [-7.53, -6.29, 28.0], [-7.56, 3.0, 28.39], [-5.46, -2.14, 28.56], [-5.8, 2.0, 28.43], [-3.75, 5.53, 48.81], [-7.54, -5.22, 47.05], [-5.65, 4.43, 47.25], [-3.76, 3.26, 46.1], [-1.87, 0.13, 45.87], [-3.76, 5.32, 44.74], [-1.86, 2.29, 44.82], [-5.65, 4.32, 42.91], [-7.54, -5.13, 42.91], [-1.86, 0.11, 41.02], [-3.75, 3.27, 41.02], [-1.86, 2.22, 39.83], [-3.75, 5.38, 39.83], [-5.64, 4.33, 38.63], [-7.54, -5.12, 38.63], [-3.75, 3.27, 36.75], [-1.86, 0.12, 36.75], [-3.77, 5.42, 34.93], [-5.67, 2.15, 34.81], [-7.53, -5.14, 33.55], [-5.66, 4.31, 33.78], [-3.75, 3.35, 32.67], [-1.88, 0.02, 32.45], [-3.8, 5.19, 30.89], [-3.75, -0.78, 48.81], [-3.76, 1.09, 47.05], [-5.65, -1.87, 47.25], [-3.76, -3.04, 46.1], [-5.65, 0.13, 45.87], [-3.76, -0.98, 44.74], [-5.65, 2.29, 44.82], [-5.65, -1.98, 42.91], [-3.75, 1.17, 42.91], [-5.64, 0.11, 41.02], [-3.75, -3.04, 41.02], [-5.64, 2.22, 39.83], [-3.75, -0.93, 39.83], [-5.64, -1.97, 38.63], [-3.75, 1.18, 38.63], [-3.75, -3.03, 36.75], [-5.65, 0.12, 36.75], [-3.75, -0.89, 34.95], [-5.62, -4.17, 34.81], [-3.75, 1.19, 33.59], [-5.64, -1.99, 33.8], [-3.76, -2.9, 32.53], [-5.64, -0.02, 32.43], [-3.77, -0.87, 30.82], [-7.54, -0.78, 48.81], [-7.54, 1.09, 47.05], [-9.43, -1.87, 47.25], [-7.54, -3.04, 46.1], [-9.43, 0.13, 45.87], [-7.54, -0.98, 44.74], [-5.65, -4.01, 44.82], [-9.43, -1.98, 42.91], [-7.54, 1.17, 42.91], [-9.43, 0.11, 41.02], [-7.54, -3.04, 41.02], [-5.64, -4.08, 39.83], [-7.54, -0.93, 39.83], [-9.43, -1.97, 38.63], [-7.54, 1.18, 38.63], [-7.54, -3.03, 36.75], [-9.43, 0.12, 36.75], [-7.52, -0.86, 34.91], [-1.86, 2.15, 34.86], [-7.54, 1.16, 33.44], [-9.41, -1.98, 33.79], [-7.53, -2.96, 32.67], [-9.42, -0.02, 32.42], [-7.29, -1.41, 30.71]], "largest_force_eV_per_A": 0.038}, "notes_on_the_results": {"warnings": ["Alone, the slab of KLaO₂ has states deep in its gap, as a face that isn't fully reconstructed does. Its bare levels, the dipole and the work may therefore be far from a real surface's, and so may the line-up where the crystals hardly bond.", "In r²SCAN's narrower gaps the two crystals' bands overlap, so charge that passes between them may make the offsets too small."]}, "run_times": ["structure search with the learned potential PET-MAD and D3 (184 atoms): 355 s on 16 vCPUs (AMD EPYC).", "r²SCAN+rVV10 potentials and edges of a bulk crystal in our DFT code, 2 runs (4 atoms): 4 to 7 s each on 16 vCPUs (AMD EPYC, Intel Xeon).", "HSE06 band edges of a bulk crystal in our DFT code, 2 runs (4 atoms): 6 s each on 16 vCPUs (AMD EPYC).", "r²SCAN+rVV10 relaxation of a slab in our DFT code, 3 runs (72 to 184 atoms): 63 to 952 s each on 16 vCPUs (AMD EPYC, Intel Xeon).", "r²SCAN+rVV10 single point of a slab in our DFT code, 3 runs (72 to 184 atoms): 48 to 500 s each on 16 vCPUs (AMD EPYC, Intel Xeon)."]}